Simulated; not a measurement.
{"series": "Reactions with Si2H6 in the gas: silylation, by its Si–SiH3, at a precursor's Me-amd", "what_changes": "the precursor, which may be a fragment of one or the product of its earlier exchanges, and may never have been made", "about": "These values are gathered from the members' own records, and the series may have further members that aren't given here. A pair of members is compared in the methods that have both. The methods disagree on it if two put it in opposite orders, each by more than any stated margin, and it's otherwise too close to tell if one is within that margin. Signs are counted likewise. A percentage is null where the mean size is within the margin. Agreement between methods doesn't show that they're right.", "quantities": [{"quantity": "the reaction's enthalpy at 298 K, in kJ/mol", "methods_and_checks": ["Single points in def2-TZVPD in PySCF, on ωB97X-D3(BJ) structures (or in a few cases ωB97X-V's) that the learned potential OrbMol-v2 proposed, with harmonic thermal terms. Each is one reaction of free molecules in the gas, which was listed by rule, and the pair may react faster in another way. Against measurements on small molecules, ωB97M-V missed three of our five marks. Its reaction enthalpies are off by 7 kJ/mol on average (8%) in 27 cases with no transition metal, which passed, and by 20 (24%) in 14 with one, which missed. Its 16 rates of abstraction are off threefold on average, which passed. Its 12 other rates are off twentyfold, and their changes between like cases by 106%, which missed. The worst are its only two of transition metals: Ti(NMe2)4 with NH3 is ten million times too slow, for no known reason, and Fe(CO)4 with H2, which changes spin, 20,000 times too fast. Its 20 activation energies are off by 7 kJ/mol (42%), which missed. In that order CCSD(T), which lacks that Ti case, is off by 6%, 16%, elevenfold, eightfold and 21%. Four more cases have no calculated rate. Nearly all the rates are of silanes and germanes, and none is of Mo, W, Ru, Rh or Ir, nor of an exchange between centres, a silylation, an addition to an oxo or a transfer of O."], "members": [{"member": "Co(Me-amd)2 + Si2H6 → Co(Me-amd)(SiH3) + SiH3N(C(CH3)(NCH3))(CH3) (Me-amd is N,N'-dimethylacetamidinate, C4H9N2) (Co(Me-amd)2 as a quartet) (Co(Me-amd)(SiH3) as a quartet)", "ωB97M-V": 63.6, "PW6B95-D3(BJ)": 67.1, "PBE0-D3(BJ)": 69.0, "r²SCAN-D4": 73.8}, {"member": "Cu(Me-amd) + Si2H6 → Cu(SiH3) + SiH3N(C(CH3)(NCH3))(CH3) (Me-amd is N,N'-dimethylacetamidinate, C4H9N2)", "ωB97M-V": -66.3, "PW6B95-D3(BJ)": -65.8, "PBE0-D3(BJ)": -61.6, "r²SCAN-D4": -62.4}, {"member": "Ir(Me-amd)(CO)2 + Si2H6 → Ir(SiH3)(CO)2 + SiH3N(C(CH3)(NCH3))(CH3) (Me-amd is N,N'-dimethylacetamidinate, C4H9N2)", "ωB97M-V": 59.9, "PW6B95-D3(BJ)": 59.5, "PBE0-D3(BJ)": 72.1, "r²SCAN-D4": 70.9}, {"member": "Ni(Me-amd)2 + Si2H6 → Ni(Me-amd)(SiH3) + SiH3N(C(CH3)(NCH3))(CH3) (Me-amd is N,N'-dimethylacetamidinate, C4H9N2) (Ni(Me-amd)(SiH3) as a triplet)", "note": "Its own record has doubts.", "ωB97M-V": 57.6, "PW6B95-D3(BJ)": 65.9, "PBE0-D3(BJ)": 60.9, "r²SCAN-D4": 75.3}, {"member": "Rh(Me-amd)(CO)2 + Si2H6 → Rh(SiH3)(CO)2 + SiH3N(C(CH3)(NCH3))(CH3) (Me-amd is N,N'-dimethylacetamidinate, C4H9N2)", "note": "Its own record has doubts.", "ωB97M-V": 16.8, "PW6B95-D3(BJ)": 18.9, "PBE0-D3(BJ)": 31.6, "r²SCAN-D4": 45.2}, {"member": "Ru(Me-amd)2(CO)2 + Si2H6 → Ru(Me-amd)(SiH3)(CO)2 + SiH3N(C(CH3)(NCH3))(CH3) (Me-amd is N,N'-dimethylacetamidinate, C4H9N2)", "ωB97M-V": -47.9, "PW6B95-D3(BJ)": -45.4, "PBE0-D3(BJ)": -40.8, "r²SCAN-D4": -38.6}, {"member": "Sc(Me-amd)Cp2 + Si2H6 → Sc(SiH3)Cp2 + SiH3N(C(CH3)(NCH3))(CH3) (Me-amd is N,N'-dimethylacetamidinate, C4H9N2) (Cp is cyclopentadienyl, C5H5)", "note": "Its own record has doubts.", "ωB97M-V": 126.5, "PW6B95-D3(BJ)": 128.3, "PBE0-D3(BJ)": 128.3, "r²SCAN-D4": 139.4}], "agreement": {"margin": 4.0, "all methods": {"on_each_member's_sign": {"agree": 7, "disagree": 0}, "on_each_pair's_order": {"agree": 18, "disagree": 1, "too_close_to_tell": 2}}, "PW6B95-D3(BJ) against ωB97M-V": {"on_each_member's_sign": {"agree": 7, "disagree": 0}, "on_each_pair's_order": {"agree": 18, "disagree": 0, "too_close_to_tell": 3}, "mean_difference": 2.61, "mean_absolute_difference_as_percent_of_the_mean_size": 4.4, "mean_absolute_difference_in_changes_between_members_as_percent_of_their_mean_size": 3.9}, "PBE0-D3(BJ) against ωB97M-V": {"on_each_member's_sign": {"agree": 7, "disagree": 0}, "on_each_pair's_order": {"agree": 19, "disagree": 0, "too_close_to_tell": 2}, "mean_difference": 7.04, "mean_absolute_difference_as_percent_of_the_mean_size": 11.2, "mean_absolute_difference_in_changes_between_members_as_percent_of_their_mean_size": 7.0}, "r²SCAN-D4 against ωB97M-V": {"on_each_member's_sign": {"agree": 7, "disagree": 0}, "on_each_pair's_order": {"agree": 18, "disagree": 0, "too_close_to_tell": 3}, "mean_difference": 13.3, "mean_absolute_difference_as_percent_of_the_mean_size": 21.3, "mean_absolute_difference_in_changes_between_members_as_percent_of_their_mean_size": 11.0}}}, {"quantity": "the enthalpy of the fastest path's highest saddle over the free reactants at 298 K, in kJ/mol", "methods_and_checks": ["Single points in def2-TZVPD in PySCF, on ωB97X-D3(BJ) structures (or in a few cases ωB97X-V's) that the learned potential OrbMol-v2 proposed, with harmonic thermal terms. Each is one reaction of free molecules in the gas, which was listed by rule, and the pair may react faster in another way. Against measurements on small molecules, ωB97M-V missed three of our five marks. Its reaction enthalpies are off by 7 kJ/mol on average (8%) in 27 cases with no transition metal, which passed, and by 20 (24%) in 14 with one, which missed. Its 16 rates of abstraction are off threefold on average, which passed. Its 12 other rates are off twentyfold, and their changes between like cases by 106%, which missed. The worst are its only two of transition metals: Ti(NMe2)4 with NH3 is ten million times too slow, for no known reason, and Fe(CO)4 with H2, which changes spin, 20,000 times too fast. Its 20 activation energies are off by 7 kJ/mol (42%), which missed. In that order CCSD(T), which lacks that Ti case, is off by 6%, 16%, elevenfold, eightfold and 21%. Four more cases have no calculated rate. Nearly all the rates are of silanes and germanes, and none is of Mo, W, Ru, Rh or Ir, nor of an exchange between centres, a silylation, an addition to an oxo or a transfer of O."], "members": [{"member": "Co(Me-amd)2 + Si2H6 → Co(Me-amd)(SiH3) + SiH3N(C(CH3)(NCH3))(CH3) (Me-amd is N,N'-dimethylacetamidinate, C4H9N2) (Co(Me-amd)2 as a quartet) (Co(Me-amd)(SiH3) as a quartet)", "ωB97M-V": 32.1, "PW6B95-D3(BJ)": 18.7, "PBE0-D3(BJ)": 15.9, "r²SCAN-D4": 0.9}, {"member": "Ir(Me-amd)(CO)2 + Si2H6 → Ir(SiH3)(CO)2 + SiH3N(C(CH3)(NCH3))(CH3) (Me-amd is N,N'-dimethylacetamidinate, C4H9N2)", "ωB97M-V": 37.9, "PW6B95-D3(BJ)": 36.5, "PBE0-D3(BJ)": 32.6, "r²SCAN-D4": 34.6}, {"member": "Ru(Me-amd)2(CO)2 + Si2H6 → Ru(Me-amd)(SiH3)(CO)2 + SiH3N(C(CH3)(NCH3))(CH3) (Me-amd is N,N'-dimethylacetamidinate, C4H9N2)", "ωB97M-V": 97.9, "PW6B95-D3(BJ)": 90.5, "PBE0-D3(BJ)": 96.8, "r²SCAN-D4": 98.0}, {"member": "Sc(Me-amd)Cp2 + Si2H6 → Sc(SiH3)Cp2 + SiH3N(C(CH3)(NCH3))(CH3) (Me-amd is N,N'-dimethylacetamidinate, C4H9N2) (Cp is cyclopentadienyl, C5H5)", "note": "Its own record has doubts.", "ωB97M-V": 84.2, "PW6B95-D3(BJ)": 61.9, "PBE0-D3(BJ)": 75.9, "r²SCAN-D4": 86.9}], "agreement": {"margin": 4.0, "all methods": {"on_each_member's_sign": {"agree": 3, "disagree": 0, "too_close_to_tell": 1}, "on_each_pair's_order": {"agree": 6, "disagree": 0}}, "PW6B95-D3(BJ) against ωB97M-V": {"on_each_member's_sign": {"agree": 4, "disagree": 0}, "on_each_pair's_order": {"agree": 6, "disagree": 0}, "mean_difference": -11.1, "mean_absolute_difference_as_percent_of_the_mean_size": 17.7, "mean_absolute_difference_in_changes_between_members_as_percent_of_their_mean_size": 28.2}, "PBE0-D3(BJ) against ωB97M-V": {"on_each_member's_sign": {"agree": 4, "disagree": 0}, "on_each_pair's_order": {"agree": 6, "disagree": 0}, "mean_difference": -7.73, "mean_absolute_difference_as_percent_of_the_mean_size": 12.3, "mean_absolute_difference_in_changes_between_members_as_percent_of_their_mean_size": 19.8}, "r²SCAN-D4 against ωB97M-V": {"on_each_member's_sign": {"agree": 3, "disagree": 0, "too_close_to_tell": 1}, "on_each_pair's_order": {"agree": 6, "disagree": 0}, "mean_difference": -7.93, "mean_absolute_difference_as_percent_of_the_mean_size": 14.8, "mean_absolute_difference_in_changes_between_members_as_percent_of_their_mean_size": 43.1}}}]}